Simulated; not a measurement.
{"property": "local vibrational modes of a defect", "host": "zinc-blende InP", "formula": "InP", "defect": "O on a site of P paired with O on a site of P", "symbol": "O_P–O_P", "charge": "+2", "space_group_of_the_host": "F-43m", "series": ["Local modes of O on a site of P paired with another defect, in zinc-blende InP", "Local modes of O_P–O_P in zinc-blende InP, by charge", "Local modes of O_P–O_P(+2) across hosts"], "method": "Every value is calculated by DFT, and not measured, in the plane-wave PAW program VASP 6.6.1, and is in the meta-GGA r²SCAN unless it's under another method's name. The cell has 64 sites, on the lattice of r²SCAN in our DFT code, with a shifted 2×2×2 k-mesh, a cutoff of 500 eV and the PAW files In_d, O_GW_new and P_GW. Its charge has a uniform background, and its forces no correction for that. Each run began with a rough one in PBEsol, from neutral atoms, whose mismatch in charge can set off a BRMIX warning there. The form and spin that it starts from were the lowest at this charge in HSE06, in a search of many sites, shapes and spins in our DFT code, on an earlier build, in which this charge is stable for some Fermi levels. That leaves out states whose carrier spreads into the host's bands. Such a search misses a lower form in about 4% of cases. r²SCAN relaxed that start, and moved each light atom (O#2 and O#1) by ±0.02 Å along three axes. The other force constants began as the perfect supercell's in r²SCAN, with guessed springs for new bonds. Those that a local mode needs were then calculated, by further moves along it, until at least 95% of it lay along calculated moves. That analysis is by our own code. To compare methods, r²SCAN, the screened hybrid HSE06 and the GGAs PBEsol and RPBE were each set to relax the defect in a cell of 64 sites with one k-point, and to move it there along the highest of those modes, up to three (only the highest of a degenerate set), allowing for a small change in their shape. All keep that one lattice. Each method's own would change its values. There is no dispersion term, spin–orbit coupling, temperature or zero-point expansion of the lattice.", "lab_check": "For modes of heavier atoms, r²SCAN passed a check against 45 measured lines in semiconductors, with none in an oxide. It found no mode for one. Its harmonic values of the rest were 2.0% off on average and 9% at worst, and its changes between defects in one host were 8% off, with the right sign in 269 of the 270 that were over 3%. HSE06 was about 2% off, and PBEsol and RPBE 3 to 4% too low. Over both H and heavier atoms, 45 isotope shifts were 4.6% off. Most of the measured lines were read in abstracts, reviews and tables, and no mode in a gap of the host's bands was among them.", "known_error": "No larger cell was tried in this host. In silicon, a cell of this size with this k-mesh mostly gave wavenumbers up to 3% lower than one of 216 sites, and another structure for H beside Pt or Ag. Harder PAW files at 950 eV changed 115 defects' modes by 0.5% on average and 7% at most. Moving every atom changed three defects' by at most 0.2%. A mode near a band's edge can count as local in one cell and not in another, and one can be missed if it's weakly localised, above all in a gap, or if it lies mostly on a displaced neighbour. Under 1,000 cm⁻¹ HSE06's values, which come from its forces, are now and then rough. ", "definitions": "A local mode here lies outside the perfect crystal's phonon bands (over 1% above their top, or in a gap and 2.5% clear of them), and has at least 30% of its kinetic energy on the light atoms and their neighbours. The defect's other atoms may have modes of their own, which are given apart, and only where they were calculated and lie over 2% above the bands. The point group is that of the atoms within about 3 Å of the defect, to 0.05 Å. Modes that it makes degenerate are given as one, at their mean, since the cell's shape and its k-points can split them, and can lower the point group too. Wavenumbers are harmonic unless they're called anharmonic, and are for each element's commonest isotope. Whether a mode shows in infrared absorption or Raman scattering isn't calculated. A light atom's force constants and own wavenumbers are with every other atom held, along its three principal axes, and aren't lines of a spectrum. Its quartiles are those of the wavenumbers among which its kinetic energy along that axis is shared once all atoms move. Inside the host's bands these are rough, since they rest mostly on the perfect crystal's force constants, and are no sharp lines. A small v is a vacancy.", "notes": ["In the search r²SCAN preferred a somewhat different structure, so in r²SCAN this one may be metastable.", "RPBE has no values, as by our test it relaxed to another structure, or put the unpaired electrons elsewhere."], "structure_in_r²SCAN": {"shape": "One O lies 0.47 Å from a 4-fold site of P, with 3 In at 2.19 to 2.22 Å. One O lies 0.47 Å from a 4-fold site of P, with 3 In at 2.19 to 2.22 Å. Those two atoms are 3.42 Å apart.", "point_group": "C2v", "atoms_Å": {"O#1": "0.000 0.000 0.000", "O#2": "-0.001 -2.421 2.421", "In#3": "1.368 -1.211 1.211", "In#4": "-1.137 -1.320 3.976", "In#5": "-1.137 -3.976 1.319", "In#6": "-1.137 -1.102 -1.554", "In#7": "-1.137 1.554 1.102"}, "largest_force_left_eV/Å": 0.009}, "electrons_in_r²SCAN": {"net_spin_μB": 0, "least_gap_within_one_spin_at_the_k_point_eV": 1.43, "energies_of_other_net_spins_above_it_unrelaxed_with_64_sites_and_one_k_point_eV": {"2 μB": 1.43}}, "top_of_the_host's_phonon_bands_in_r²SCAN": "341 cm⁻¹, from the force constants of a perfect cell of 216 sites. Those lack the long-range field of the longest longitudinal optical waves, which may lie higher, or in a gap. Without that field a gap among the optical bands can also close, and a mode in it then isn't listed.", "local_modes": [{"r²SCAN_wavenumber_cm⁻¹": 418, "degeneracy": 1, "lies": "22% above the host's phonon bands", "motion": "It's shared by O#1 and O#2.", "shares_of_its_kinetic_energy": {"O#1": 0.47, "O#2": 0.46, "In#3": 0.02}, "moves_for_a_longest_of_1": {"O#1": "-0.77 0.46 -0.45", "O#2": "-0.76 -0.45 0.46", "In#3": "0.08 0.00 0.00"}, "changes_of_bonds_with_those_moves": {"O#2–In#3": 1.03, "O#2–In#4": -0.52, "O#2–In#5": -0.51, "O#1–In#3": 1.03, "O#1–In#7": -0.52, "O#1–In#6": -0.51}, "direction_of_O#1's_move": "15° from a ⟨111⟩ direction", "isotopes_in_r²SCAN": [{"change": "¹⁸O in place of ¹⁶O at O#2 and O#1", "wavenumber_cm⁻¹": 395, "shift_cm⁻¹": -22.1}], "by_method_with_64_sites_and_one_k_point_cm⁻¹": {"r²SCAN": 422, "HSE06": 434, "PBEsol": 405}, "methods'_range_as_%_of_their_mean": 6.9}, {"r²SCAN_wavenumber_cm⁻¹": 393, "degeneracy": 1, "lies": "15% above the host's phonon bands", "motion": "It's shared by O#1 and O#2.", "shares_of_its_kinetic_energy": {"O#2": 0.45, "O#1": 0.42}, "moves_for_a_longest_of_1": {"O#1": "0.00 0.68 0.69", "O#2": "0.00 0.71 0.71"}, "changes_of_bonds_with_those_moves": {"O#2–In#4": -0.89, "O#2–In#5": 0.89, "O#1–In#7": -0.86, "O#1–In#6": 0.86}, "direction_of_O#2's_move": "0° from a ⟨110⟩ direction", "isotopes_in_r²SCAN": [{"change": "¹⁸O in place of ¹⁶O at O#2 and O#1", "wavenumber_cm⁻¹": 374, "shift_cm⁻¹": -19.3}], "by_method_with_64_sites_and_one_k_point_cm⁻¹": {"r²SCAN": 399, "HSE06": 401, "PBEsol": 383}, "methods'_range_as_%_of_their_mean": 4.5}, {"r²SCAN_wavenumber_cm⁻¹": 384, "degeneracy": 1, "lies": "13% above the host's phonon bands", "motion": "It's shared by O#1 and O#2.", "shares_of_its_kinetic_energy": {"O#2": 0.46, "O#1": 0.45, "In#3": 0.03}, "moves_for_a_longest_of_1": {"O#1": "0.80 -0.44 0.39", "O#2": "-0.80 -0.40 0.44", "In#3": "0.00 0.07 -0.07"}, "changes_of_bonds_with_those_moves": {"O#2–In#3": 1.04, "O#2–In#4": -0.54, "O#2–In#5": -0.49, "O#1–In#3": -1.04, "O#1–In#7": 0.55, "O#1–In#6": 0.48}, "direction_of_O#2's_move": "18° from a ⟨111⟩ direction", "isotopes_in_r²SCAN": [{"change": "¹⁸O in place of ¹⁶O at O#2 and O#1", "wavenumber_cm⁻¹": 365, "shift_cm⁻¹": -19.7}], "by_method_with_64_sites_and_one_k_point_cm⁻¹": {"r²SCAN": 385, "HSE06": 392, "PBEsol": 370}, "methods'_range_as_%_of_their_mean": 5.6}, {"r²SCAN_wavenumber_cm⁻¹": 381, "degeneracy": 1, "lies": "12% above the host's phonon bands", "motion": "It's shared by O#1 and O#2.", "shares_of_its_kinetic_energy": {"O#1": 0.47, "O#2": 0.44}, "moves_for_a_longest_of_1": {"O#1": "0.02 0.69 0.72", "O#2": "-0.03 -0.70 -0.67"}, "changes_of_bonds_with_those_moves": {"O#2–In#4": 0.85, "O#2–In#5": -0.88, "O#1–In#7": -0.88, "O#1–In#6": 0.91}, "direction_of_O#1's_move": "2° from a ⟨110⟩ direction", "isotopes_in_r²SCAN": [{"change": "¹⁸O in place of ¹⁶O at O#2 and O#1", "wavenumber_cm⁻¹": 361, "shift_cm⁻¹": -19.5}]}, {"r²SCAN_wavenumber_cm⁻¹": 238, "degeneracy": 1, "lies": "in the gap between the host's phonon bands, from 179 to 295 cm⁻¹", "motion": "It's shared by O#1 and O#2.", "shares_of_its_kinetic_energy": {"O#1": 0.41, "O#2": 0.4, "In#4": 0.03, "In#5": 0.03, "In#6": 0.03, "In#7": 0.03}, "moves_for_a_longest_of_1": {"O#1": "0.64 0.54 -0.54", "O#2": "0.64 -0.54 0.54", "In#4": "-0.07 0.07 -0.01", "In#5": "-0.07 0.01 -0.07", "In#6": "-0.07 -0.07 0.01", "In#7": "-0.07 -0.01 0.07"}, "changes_of_bonds_with_those_moves": {"O#2–In#3": 0.19, "O#2–In#4": 0.28, "O#2–In#5": 0.28, "O#1–In#3": 0.19, "O#1–In#7": 0.28, "O#1–In#6": 0.28}, "direction_of_O#1's_move": "5° from a ⟨111⟩ direction", "isotopes_in_r²SCAN": [{"change": "¹⁸O in place of ¹⁶O at O#2 and O#1", "wavenumber_cm⁻¹": 227, "shift_cm⁻¹": -11.1}]}, {"r²SCAN_wavenumber_cm⁻¹": 223, "degeneracy": 1, "lies": "in the gap between the host's phonon bands, from 179 to 295 cm⁻¹", "motion": "It's shared by O#1 and O#2.", "shares_of_its_kinetic_energy": {"O#2": 0.35, "O#1": 0.35, "In#3": 0.13, "In#5": 0.03, "In#4": 0.03, "In#6": 0.03, "In#7": 0.03}, "moves_for_a_longest_of_1": {"O#1": "-0.62 -0.55 0.55", "O#2": "0.62 -0.55 0.55", "In#3": "0.00 0.16 -0.16", "In#4": "-0.07 0.06 0.04", "In#5": "-0.07 -0.05 -0.06", "In#6": "0.07 0.06 0.05", "In#7": "0.07 -0.05 -0.06"}, "changes_of_bonds_with_those_moves": {"O#2–In#3": 0.4, "O#2–In#4": 0.3, "O#2–In#5": 0.3, "O#1–In#3": -0.4, "O#1–In#7": -0.3, "O#1–In#6": -0.3}, "direction_of_O#2's_move": "3° from a ⟨111⟩ direction", "isotopes_in_r²SCAN": [{"change": "¹⁸O in place of ¹⁶O at O#2 and O#1", "wavenumber_cm⁻¹": 214, "shift_cm⁻¹": -8.7}]}], "light_atoms_in_r²SCAN": [{"atom": "O#2", "neighbours_Å": {"In#3": 2.192, "In#4": 2.219, "In#5": 2.219}, "principal_axes": [{"axis": "0.78 0.43 -0.45", "force_constant_eV/Å²": 8.92, "own_wavenumber_cm⁻¹": 389, "quartiles_cm⁻¹": [380, 380, 420]}, {"axis": "0.01 0.71 0.70", "force_constant_eV/Å²": 8.26, "own_wavenumber_cm⁻¹": 375, "quartiles_cm⁻¹": [380, 380, 390]}, {"axis": "-0.62 0.55 -0.55", "force_constant_eV/Å²": 2.82, "own_wavenumber_cm⁻¹": 219, "quartiles_cm⁻¹": [220, 220, 240]}]}, {"atom": "O#1", "neighbours_Å": {"In#3": 2.192, "In#7": 2.219, "In#6": 2.219}, "principal_axes": [{"axis": "0.78 -0.44 0.43", "force_constant_eV/Å²": 8.93, "own_wavenumber_cm⁻¹": 390, "quartiles_cm⁻¹": [380, 380, 420]}, {"axis": "0.00 0.70 0.71", "force_constant_eV/Å²": 8.24, "own_wavenumber_cm⁻¹": 374, "quartiles_cm⁻¹": [380, 380, 390]}, {"axis": "0.62 0.56 -0.55", "force_constant_eV/Å²": 2.82, "own_wavenumber_cm⁻¹": 219, "quartiles_cm⁻¹": [220, 220, 240]}]}], "bonds_by_method_with_64_sites_and_one_k_point_Å": {"mean from O#2 to In#3, In#4 and In#5": {"r²SCAN": 2.219, "HSE06": 2.202, "PBEsol": 2.219}, "mean from O#1 to In#3, In#7 and In#6": {"r²SCAN": 2.204, "HSE06": 2.195, "PBEsol": 2.203}}, "host_crystal": {"primitive_cell_Å": ["2.9534 -2.9534 0.0000", "-2.9534 0.0000 -2.9533", "2.9534 2.9534 0.0000"], "supercell_matrices": {"64 sites": [[-2, -4, -2], [-2, 0, 2], [-2, 0, -2]]}}, "run_times": ["r²SCAN relaxation, force constants and local modes, in VASP, in the small cell, on a 2×2×2 k-mesh (64 atoms): 6,549 s on 32 vCPUs (AMD EPYC).", "r²SCAN relaxation and displacements, in VASP, in the small cell (64 atoms): 2,185 s on 16 vCPUs (AMD EPYC).", "HSE06 relaxation and displacements, in VASP, in the small cell (64 atoms): 3,812 s on 32 vCPUs (AMD EPYC).", "PBEsol relaxation and displacements, in VASP, in the small cell (64 atoms): 828 s on 16 vCPUs (AMD EPYC).", "RPBE relaxation and displacements, in VASP, in the small cell (64 atoms): 1,411 s on 16 vCPUs (AMD EPYC).", "r²SCAN single point at another spin, in VASP, in the small cell (64 atoms): 365 s on 16 vCPUs (Intel Xeon)."]}